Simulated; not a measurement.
{"property": "nucleation of a metal on a surface: a small cluster, flat against heaped", "metal": "Pt", "atoms": 6, "substrate": "Ag(111)", "series": ["Pt clusters on Ag(111), by the number of atoms", "Clusters of 6 atoms on Ag(111), by the metal", "Clusters of 6 Pt atoms, by the substrate"], "slab": "The slab was cut from the bulk crystal, and its lowest 32 atoms are held. Its cell has 64 atoms.", "method": "Plane-wave PAW DFT, with a dipole correction, a 3×3 k-mesh and 0.15 eV of Gaussian smearing, from which the energies are extrapolated to none. r²SCAN+rVV10 (cutoff 570 eV) chose the structures. RPBE (420 eV) and PBEsol (420 eV) relaxed those again wherever they give a value, with no wider search. Each of these has its own lattice constant. In the DFT code each final energy had a search for lower electronic states with collinear spins, which doesn't try every magnetic order. There is no spin–orbit, zero-point or thermal term, and no vibrations were calculated. The free atom is in each method's lowest state, which needn't be the real atom's.", "search": "The learned potentials PET-MAD-S v1.6.0 and PET-OMat-S v1.0.0 (with D3) relaxed 240 random, grown and altered starts, and any that split or came within 4.3 Å of its periodic image was dropped. r²SCAN+rVV10 at 450 eV on a 2×2 k-mesh shifted off Γ began to relax 21 of their low structures, and went on with 8, of which 3 had the full settings. A potential also chose some of the relaxations' steps, but every structure here ends on DFT's own forces (at most 0.06 eV/Å, or 0.08 in the other relaxed methods).", "definitions": "A cluster is heaped if an atom sits on top of others, or stands over 1.2 Å above one and clearly further from the slab, so an upright one counts. Any other is called flat, and can be tilted, puckered or even three-dimensional. Either may be a saddle. One under which a bond of the slab has parted counts apart, as reacted. Reactions, alloying and defects weren't searched for. But for their difference, the energies are of the lower of flat and heaped, and a positive binding is a gain.", "known_errors": "This method missed our own marks against measurements. In r²SCAN+rVV10, dimers' binding on metals had a median error of 47% (0.09 eV; always guessing the measured median gives 34%), too strong in 6 of 14, with the right sign in 10 of 11 changes over 0.1 eV. Lone atoms' binding, nearly all on metals, had a median error of 26% (0.53 eV; always guessing the measured median gives 15%), too strong in 21 of 26, with the right sign in 48 of 62 changes over 0.1 eV. Whether the flat cluster of six is the lower gave the observed wetting in 50 of 59 pairs, and wrongly said 'wets' in 9 and 'does not wet' in 0, while guessing that metals alone are wetted gets 50. No nitride, silica or passivated face was among these. A search of twice the effort from another seed, on 25 random pairs of this sort, ended over 0.1 eV lower for 8 of 129 structures and as much higher for 1 (by at most 1.2 eV, or 11% of that one's binding against free atoms). It found 6 forms that the first hadn't, and missed 3. With a denser mesh (and a metal one layer thicker) or a wider sheet, the binding per atom of 12 clusters of four against free atoms moved by at most 0.09 eV (2%). Heaped less flat moved by at most 0.11 eV (10% of its mean size), but for one case whose new search missed the lowest heap, by 2.0 eV.", "doubts": ["Some of these results are doubtful; see the notes after them."], "energies_eV": {"heaped less flat, for the whole cluster (positive if flat is lower)": {"r²SCAN+rVV10": 1.28, "RPBE": 1.02, "PBEsol": 1.15}, "binding per atom, against lone adatoms": {"r²SCAN+rVV10": 0.99, "RPBE": 0.79, "PBEsol": 1.03}, "binding of the last atom, against a lone adatom": {"r²SCAN+rVV10": 1.74, "RPBE": 1.45, "PBEsol": 1.81}, "energy per atom over the bulk metal": {"r²SCAN+rVV10": 1.07, "RPBE": 0.85, "PBEsol": 1.14}, "binding per atom, against free atoms": {"r²SCAN+rVV10": 5.04, "RPBE": 3.98, "PBEsol": 5.28}, "binding against two clusters, of 4 and 2 atoms": {"r²SCAN+rVV10": 2.39, "RPBE": 1.98, "PBEsol": 2.51}, "binding against two clusters, of 3 and 3 atoms": {"r²SCAN+rVV10": 2.37, "RPBE": 1.88, "PBEsol": 2.52}}, "agreement_on_the_sign": {"heaped less flat, for the whole cluster (positive if flat is lower)": "all 3 methods agree", "binding per atom, against lone adatoms": "all 3 methods agree"}, "structures_in_r²SCAN+rVV10": {"surface_cell_ang": [[11.53, 0.0], [5.77, 9.99]], "flat": {"shape": "planar", "raised_atoms": 0, "distances_between_neighbours_ang": [2.57, 2.57, 2.57, 2.57, 2.57, 2.57, 2.72, 2.72, 2.72], "each_atom's_nearest_in_the_slab_ang": ["Ag 2.76, Ag 2.76, Ag 2.78", "Ag 2.72, Ag 2.72, Ag 2.84", "Ag 2.76, Ag 2.76, Ag 2.78", "Ag 2.76, Ag 2.76, Ag 2.78", "Ag 2.72, Ag 2.72, Ag 2.84", "Ag 2.72, Ag 2.72, Ag 2.84"], "heights_over_the_clean_slab's_highest_atom_but_H_ang": [2.07, 2.17, 2.07, 2.07, 2.17, 2.17], "largest_move_of_a_slab_atom_but_H_ang": 0.21, "bader_charge_e": -1.22, "atoms'_Hirshfeld_moments_muB": [0.4, 0.2, 0.4, 0.4, 0.2, 0.2], "moment_of_the_cell_muB": 1.6, "work_function_eV": 5.11, "binding_within_the_cluster_lifted_off_and_frozen_eV": 18.95, "binding_of_that_frozen_cluster_to_the_slab_eV": 11.26, "distance_to_its_periodic_image_ang": 6.4, "atoms_from_its_middle_ang": ["Pt -1.36 0.79 -0.05", "Pt -2.56 -1.48 0.05", "Pt 0.00 -1.57 -0.05", "Pt 1.36 0.79 -0.05", "Pt 2.56 -1.48 0.05", "Pt 0.00 2.96 0.05"], "nearest_slab_atoms_ang": ["Ag -1.52 2.55 -2.16", "Ag -2.97 0.04 -2.16", "Ag -1.45 -2.59 -2.16", "Ag 1.45 -2.59 -2.16", "Ag 1.52 2.55 -2.16", "Ag 2.97 0.04 -2.16", "Ag 0.00 0.00 -2.34", "Ag -4.31 -2.49 -1.95", "Ag 0.00 4.98 -1.95", "Ag 4.31 -2.49 -1.95"]}, "heaped": {"shape": "three-dimensional", "raised_atoms": 1, "distances_between_neighbours_ang": [2.56, 2.56, 2.58, 2.58, 2.62, 2.62, 2.63, 2.64, 2.64, 2.64], "each_atom's_nearest_in_the_slab_ang": ["Ag 2.68, Ag 2.69, Ag 2.90", "Ag 2.69, Ag 2.74, Ag 2.86", "Ag 4.28", "Ag 2.69, Ag 2.74, Ag 2.85", "Ag 2.60, Ag 2.85", "Ag 2.68, Ag 2.69, Ag 2.86"], "heights_over_the_clean_slab's_highest_atom_but_H_ang": [2.06, 2.12, 3.92, 2.13, 2.11, 2.04], "largest_move_of_a_slab_atom_but_H_ang": 0.32, "bader_charge_e": -0.97, "atoms'_Hirshfeld_moments_muB": [0.4, 0.3, 0.3, 0.3, 0.1, 0.4], "moment_of_the_cell_muB": 1.9, "work_function_eV": 4.99, "binding_within_the_cluster_lifted_off_and_frozen_eV": 18.99, "binding_of_that_frozen_cluster_to_the_slab_eV": 9.94, "distance_to_its_periodic_image_ang": 6.8, "atoms_from_its_middle_ang": ["Pt 2.08 0.98 -0.33", "Pt 0.77 -1.29 -0.27", "Pt 0.33 0.59 1.52", "Pt -1.52 0.00 -0.27", "Pt -1.45 -2.56 -0.29", "Pt -0.21 2.28 -0.36"], "nearest_slab_atoms_ang": ["Ag -2.16 -3.75 -2.49", "Ag 0.82 1.36 -2.66", "Ag -0.66 4.01 -2.36", "Ag 3.82 1.42 -2.34", "Ag 2.41 -1.05 -2.39", "Ag -2.09 1.55 -2.39", "Ag -0.65 -1.13 -2.61", "Ag -3.42 -1.09 -2.08", "Ag 0.78 -3.50 -2.09", "Ag 2.19 3.78 -2.18"]}}, "lone_adatom": {"binding_against_the_free_atom_eV": {"r²SCAN+rVV10": 4.04, "RPBE": 3.19, "PBEsol": 4.24}, "in_r²SCAN+rVV10": {"each_atom's_nearest_in_the_slab_ang": ["Ag 2.60, Ag 2.60, Ag 2.60"], "heights_over_the_clean_slab's_highest_atom_but_H_ang": [1.89], "largest_move_of_a_slab_atom_but_H_ang": 0.1, "bader_charge_e": -0.43, "atoms'_Hirshfeld_moments_muB": [0.0], "moment_of_the_cell_muB": 0.0, "work_function_eV": 4.66}}, "free_atom's_unpaired_electrons": {"r²SCAN+rVV10": 2.0, "RPBE": 2.0, "PBEsol": 2.0}, "bulk_metal_cohesive_energy_eV": {"r²SCAN+rVV10": 6.11, "RPBE": 4.83, "PBEsol": 6.41}, "clean_slab_in_r²SCAN+rVV10": {"work_function_eV": 4.53}, "other_runs": "Those of the lone adatom, the clean slab and the other references are in this pair's record of two atoms, and each smaller cluster's in its own.", "notes_on_the_results": {"doubts": ["With 5 Pt a learned potential gave a lower structure that came too near its periodic image, such as an endless chain, so a larger cell may hold a lower and longer shape.", "With 4 and 5 Pt a reacted structure lies lower in r²SCAN+rVV10, so the intact ones that the energies use are only metastable.", "The program questioned the state or energy of the flat cluster in RPBE (unconfirmed_state) and the free atom in PBEsol (fractionally_occupied_shell)."]}, "run_times": ["search for a cluster's structures on the learned potential PET-MAD-S v1.6.0 (70 atoms): 699 s on 8 vCPUs (AMD EPYC).", "search for a cluster's structures on the learned potential PET-OMat-S v1.0.0 (70 atoms): 355 s on 8 vCPUs (AMD EPYC).", "r²SCAN+rVV10 points of a first look at a cluster (first steps chosen on PET-MAD-S v1.6.0, corrected to them), in the DFT code, 11 runs (70 atoms): 165 to 220 s each on 8 vCPUs (AMD EPYC 9755, Intel Xeon).", "r²SCAN+rVV10 points of a first look at a cluster (first steps chosen on PET-OMat-S v1.0.0, corrected to them), in the DFT code, 10 runs (70 atoms): 140 to 187 s each on 8 vCPUs (AMD EPYC 9755, Intel Xeon).", "r²SCAN+rVV10 points that relax a cluster (first steps chosen on PET-MAD-S v1.6.0, corrected to them), in the DFT code, 2 runs (70 atoms): 372 to 768 s each on 8 vCPUs (AMD EPYC 9755, Intel Xeon).", "r²SCAN+rVV10 points that relax a cluster (first steps chosen on PET-OMat-S v1.0.0, corrected to them), in the DFT code, 3 runs (70 atoms): 190 to 497 s each on 8 vCPUs (AMD EPYC 9755).", "r²SCAN+rVV10 points that relax a cluster, with the search for lower states (first steps chosen on PET-MAD-S v1.6.0, corrected to them), in the DFT code, 2 runs (70 atoms): 3,144 to 4,859 s each on 16 vCPUs (AMD EPYC, Intel Xeon 6975P-C).", "r²SCAN+rVV10 points that relax a cluster, with the search for lower states (first steps chosen on PET-OMat-S v1.0.0, corrected to them), in the DFT code (70 atoms): 5,127 s on 16 vCPUs (Intel Xeon).", "RPBE points that relax a cluster, with the search for lower states (first steps chosen on PET-MAD-S v1.6.0, corrected to them), in the DFT code (70 atoms): 964 s on 16 vCPUs (Intel Xeon 6975P-C).", "PBEsol points that relax a cluster, with the search for lower states (first steps chosen on PET-MAD-S v1.6.0, corrected to them), in the DFT code (70 atoms): 914 s on 16 vCPUs (AMD EPYC).", "r²SCAN+rVV10 single points of a cluster lifted off its slab, with the search for lower states, in the DFT code, 2 runs (6 atoms): 157 to 310 s each on 8 vCPUs (AMD EPYC).", "RPBE points that relax a cluster, with the search for lower states (first steps chosen on PET-OMat-S v1.0.0, corrected to them), in the DFT code (70 atoms): 709 s on 16 vCPUs (AMD EPYC).", "PBEsol points that relax a cluster, with the search for lower states (first steps chosen on PET-OMat-S v1.0.0, corrected to them), in the DFT code (70 atoms): 685 s on 16 vCPUs (Intel Xeon 6975P-C)."]}